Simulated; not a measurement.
{"formula": "In3AlSb4", "space_group": "I-42m", "property": "Pockels effect", "method": {"name": "r²SCAN perturbation theory for χ⁽²⁾, the Raman tensors and the Born charges, and r²SCAN+rVV10 finite displacements for the vibrations at Γ, in a clamped cell at 0 K and at low optical frequency", "program": "The DFT code, with our own scripts for combining those by Veithen, Gonze and Ghosez's formula", "known_error": "The error of these figures isn't known, since our tests against measurement counted no such run."}, "notes": ["If spin–orbit coupling, which this response leaves out, makes the real gap narrower than r²SCAN's is without it, the electrons' response is probably larger, and if it closes or inverts the gap these values don't hold.", "The remaining notes are on the crystal's structure and ground state.", "Without spin–orbit coupling, a narrow gap in r²SCAN+rVV10 of a compound of Sb, Te, Hg or Tl can be too wide as well as too narrow.", "With spin–orbit coupling a gap in r²SCAN+rVV10 is usually too narrow, so it needn't be nearer the real one than the gap without."], "caution": "Some of these results are doubtful; see the notes after them.", "values": {"largest_r_pm_per_V": null, "largest_n3r_pm_per_V": null, "largest_n3r_over_the_permittivity_along_the_field_pm_per_V": null}, "structure": {"cell": {"a": 6.425, "c": 12.845}, "sites": [["In", "2a", 0, 0, 0], ["In", "4d", 0, 0.5, 0.25], ["Al", "2b", 0, 0, 0.5], ["Sb", "8i", 0.2395, 0.2395, 0.3792]], "relaxed_in": "r²SCAN+rVV10", "starting_structure": "a guess, made by putting other elements into another crystal's structure, and relaxing or resizing it with learned potentials"}, "ground_state": {"method": "r²SCAN+rVV10", "program": "dft", "energy_above_hull_meV_per_atom": 1, "magnetic_order": "none"}, "notes_on_the_results": {"notes": ["This run failed a check, so its figures are only in these notes, as calculated, and aren't given as values. In r²SCAN+rVV10 the least direct gap is only 0.59 eV, under our limit of 0.7 eV, below which a response of third order depends strongly on the gap, and may not be converged.", "The electrons' response keeps r²SCAN's own gap, which is about 0.6 eV on its k-mesh, though a mesh can miss the band edges. The cell is clamped, as above its acoustic resonances, so the part that a piezoelectric strain adds is left out.", "r in pm/V, with its electrons' and its ions' parts in brackets, and x, y and z along a, b and c: r₄₁ = +4.54 (+5.58, −1.04), r₆₃ = +4.46 (+5.50, −1.04), and symmetry gives the rest.", "The largest coefficient for any polarisation of the light and direction of the field is 5.21 pm/V, for light polarised at θ = 54° from z and φ = 45° from x, and a field at θ = 56° from z and φ = 45° from x. The clamped permittivity along that field is 15.2.", "Of that coefficient, taken as positive, the electrons give +6.41 pm/V and the ions −1.20. The ions' largest parts come from the vibrations at 177 cm⁻¹ (−0.64 pm/V, with its kinetic energy 52% on Sb and 48% on In), 176 cm⁻¹ (−0.37 pm/V, with 52% on Sb and 48% on In) and 295 cm⁻¹ (−0.28 pm/V, with 86% on Al and 14% on Sb).", "The electrons' refractive index n at low frequency is 3.664 for light polarised across c and 3.639 along it. A field E changes the refractive index n by −n³rE/2.", "The product n³r reaches 255 pm/V, for about the same light and field as r.", "The ratio of n³r to the clamped permittivity along the field reaches 16.8 pm/V, for about the same light and field as r."]}, "run_times": {"this_property": ["r²SCAN DFPT Raman tensors and χ⁽²⁾ with their ground state (8 atoms, 4×4×4 k-mesh, 7×7×7 k-mesh for the density and further k-points of its own for the field's response): 14 min on 16 vCPUs (AMD EPYC).", "r²SCAN+rVV10 finite-difference Γ-point phonons with their ground state (8 atoms, 147 k-points): 58 s on 16 vCPUs (AMD EPYC).", "r²SCAN DFPT permittivity and Born charges with their ground state (8 atoms, 147 k-points, further k-points of its own for the field's response): 44 s on 16 vCPUs (AMD EPYC).", "Together these used 4.1 vCPU-hours."]}}